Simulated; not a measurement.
{"series": "Local modes of Ta_Hf–H_i(-2) across hosts", "what_changes": "the host", "about": "These values are gathered from the members' own records, and the series may have further members that aren't given here. A pair of members is compared in the methods that have both. The methods disagree on it if two put it in opposite orders, each by more than any stated margin, and it's otherwise too close to tell if one is within that margin. Signs are counted likewise. A percentage is null where the mean size is within the margin. Agreement between methods doesn't show that they're right.", "quantities": [{"quantity": "the harmonic wavenumber of the highest local vibrational mode of the defect's light atoms and their neighbours, in cm⁻¹", "methods_and_checks": ["Plane-wave PAW DFT in VASP, by finite displacements, in cells of 64 to 224 sites. Each method relaxes the defect itself, on one fixed lattice. A mode counts as local only outside the host's phonon bands, so a defect with none may still vibrate faster than one whose mode lies in a gap between them. Another method's value is for the mode that is highest in r²SCAN, though it may not be that method's own highest. It's r²SCAN's value times their ratio, which may be from a smaller cell or fewer k-points. A small v is a vacancy. For modes of H, r²SCAN passed a check against 43 measured lines, mostly stretches, in Si, Ge, III–V and II–VI compounds and oxides. Taking the anharmonic fundamental where one is given, it was 3.3% off on average and 12% at worst, and its changes between defects in one host were 15% off, with the right sign in all 61 that were over 3%. Ten of those stretches have only a harmonic value, which was 5% too high on average. With the same anharmonic shifts, HSE06 was about 4% off (mostly too high), PBEsol 6% (mostly too low) and RPBE 3%."], "members": [{"member": "Hf₀.₅Zr₀.₅O₂ in hafnia's polar orthorhombic form, with Hf and Zr in alternate (001) planes", "note": "In r²SCAN it lies 136% above the host's phonon bands. The light atom with the largest share is H (99%), which is nearest to Ta at 1.79 Å and O at 2.09 Å.", "r²SCAN": 1848.0, "HSE06": 1836.0, "PBEsol": 1797.0, "RPBE": 1842.0}, {"member": "polar orthorhombic HfO₂", "note": "In r²SCAN it lies 142% above the host's phonon bands. The light atom with the largest share is H (99%), which is nearest to Ta at 1.78 Å and O at 2.06 Å.", "r²SCAN": 1901.0, "HSE06": 1888.0, "PBEsol": 1847.0, "RPBE": 1891.0}], "agreement": {"margin": 10.0, "all methods": {"on_each_member's_sign": {"agree": 2, "disagree": 0}, "on_each_pair's_order": {"agree": 1, "disagree": 0}}, "HSE06 against r²SCAN": {"on_each_member's_sign": {"agree": 2, "disagree": 0}, "on_each_pair's_order": {"agree": 1, "disagree": 0}, "mean_difference": -12.5, "mean_absolute_difference_as_percent_of_the_mean_size": 0.7, "mean_absolute_difference_in_changes_between_members_as_percent_of_their_mean_size": 1.9}, "PBEsol against r²SCAN": {"on_each_member's_sign": {"agree": 2, "disagree": 0}, "on_each_pair's_order": {"agree": 1, "disagree": 0}, "mean_difference": -52.5, "mean_absolute_difference_as_percent_of_the_mean_size": 2.8, "mean_absolute_difference_in_changes_between_members_as_percent_of_their_mean_size": 5.7}, "RPBE against r²SCAN": {"on_each_member's_sign": {"agree": 2, "disagree": 0}, "on_each_pair's_order": {"agree": 1, "disagree": 0}, "mean_difference": -8.0, "mean_absolute_difference_as_percent_of_the_mean_size": 0.4, "mean_absolute_difference_in_changes_between_members_as_percent_of_their_mean_size": 7.5}}}]}